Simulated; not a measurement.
{"property": "hyperfine couplings of a paramagnetic defect, as ESR and ENDOR would see them", "host": "bixbyite Y₂O₃", "formula": "Y2O3", "defect": "Sb on a site of Y", "symbol": "Sb_Y", "charge": -1, "spin_S": "1/2", "method": "HSE06 in the plane-wave PAW program VASP 6.6.1 (a patched build), in a supercell at a fixed spin. The starting structure and the spin came from an earlier search over sites, shapes and spins, in r²SCAN and HSE06 in our DFT code.", "no_result": "Its electrons didn't converge in HSE06, or VASP stopped with an error. So it has no couplings here, which says nothing of the real defect's.", "run_times": ["an HSE06 relaxation and hyperfine couplings in VASP, with no result: 607 s on 32 vCPUs (AMD EPYC)."]}